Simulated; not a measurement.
{"material": "C222₁ BaNb₂O₆(021) on P-4m2 Ga₂AsP(001) [zincblende (100)]", "family": "junctions of semiconductors and insulators", "design": {"substrate": "Ga2AsP", "film": "BaNb2O6", "fit": 1}, "method": "One abrupt interface between two stoichiometric slabs in vacuum, at 0 K, with the film strained to the substrate. Indices are on the axes of each space group's standard setting. Each crystal was relaxed beforehand in r²SCAN+rVV10 in VASP. The learned potential PET-MAD ranked its faces and endings, and with D3 chose the arrangement, and but for magnetic metals and some other magnets set the film's thinning and inner displacements and each slab's far face, which DFT holds as they are. r²SCAN+rVV10 in our DFT code (PAW, 480 eV, dipole correction) relaxed up to 6 Å on each side of the interface, and the same atoms of each slab alone, for up to three pairs of endings. The values are those of the pair with the highest work of separation less the cost of its two cuts, which is the potential's less what the bare slabs gain in DFT. Band edges are those of the unstrained bulk crystals in HSE06, plus any spin–orbit shift from r²SCAN in VASP, lined up by the atoms' potentials in each slab's middle, and followed to the interface along any field there.", "check_against_measurements": {"summary": "The valence offsets were compared with published measurements on 103 pairs, whatever face was measured, and the conduction offsets on 40, many of them derived from measured gaps. They were 0.91 and 0.93 eV off (root mean square). Half of the valence offsets were within 0.38 eV, but 19 missed by over 1 eV, and the worst by 3.9 eV. Sorted afterwards, those with a face that is said to be made neutral by a partly filled plane, or with a warning of a field, did no better than predicting no change, and those with a gap of over 6 eV were about 1.2 eV off. The work and the dipole are unchecked. About a fifth of the library was added after this comparison: most of its magnets, ordered alloys and semimetals, every crystal of over 24 atoms, and those with Pr, Nd or a noble gas.", "properties": {"valence offset": {"bar": "missed, with a mean error in a change of 0.92 eV, against a bar of 0.35 and 1.76 for predicting no change", "least_change_taken_as_resolved": "0.95 eV"}, "conduction offset": {"bar": "missed, with a mean error in a change of 0.70 eV, against a bar of 0.35 and 1.42 for predicting no change", "least_change_taken_as_resolved": "0.95 eV"}}}, "warnings": ["Under this face, Ga₂AsP's ordered cell has planes with unlike shares of As and P, where a random alloy's are alike. So its bare levels and the values belong to this ordering and ending, and needn't be the alloy's.", "Ga₂AsP is a small ordered cell, which stands for a crystal whose mixed atoms are usually disordered. Its gap and band edges may differ from a random one's by a few tenths of an eV.", "Only those faces of BaNb₂O₆ that have small cells were tried, so it may have one of lower energy.", "Nothing tests how far the two crystals would react in time, or whether this interface could be grown. Other faces, endings or oxygen contents can give very different values."], "caution": "Some of these results are doubtful; see the notes after them.", "substrate": {"formula": "Ga2AsP", "space_group": "P-4m2", "lattice_lengths_A": [3.912, 3.912, 5.561], "face": "(001)", "cells_in_the_ending": 2, "outer_planes_before_relaxing": "Ga, P₂ at 1.3 Å, Ga₂ at 2.7 Å", "on_the_relaxed_bare_face": "each element's outermost atom lies at a depth of 0.0 Å for Ga, 0.2 Å for P and 3.1 Å for As", "hse06_gap_eV": 1.76, "r2scan_rvv10_gap_without_spin_orbit_coupling_eV": 1.45, "spin_orbit_coupling_included": true, "bare_ionisation_energy_eV": 5.08, "bare_electron_affinity_eV": 3.32}, "film": {"formula": "BaNb2O6", "space_group": "C222_1", "lattice_lengths_A": [7.748, 12.237, 10.291], "face": "(021)", "cells_in_the_ending": 1, "outer_planes_before_relaxing": "BaO₃, Ba at 0.6 Å, Nb₂O₅ at 1.5 Å, Nb₂ at 1.9 Å (the cut goes through a plane of Ba₂O₆, and leaves it partly filled, with BaO₃)", "on_the_relaxed_bare_face": "each element's outermost atom lies at a depth of 0.0 Å for O, 0.4 Å for Ba and 1.5 Å for Nb", "note": "The lattice lengths are the unstrained crystal's, and the bare levels the strained film's.", "hse06_gap_eV": 4.34, "r2scan_rvv10_gap_without_spin_orbit_coupling_eV": 3.36, "spin_orbit_coupling_included": true, "bare_ionisation_energy_eV": 7.21, "bare_electron_affinity_eV": 2.87}, "fit": "1 cell of BaNb₂O₆(021) on 6 of Ga₂AsP(001), with [100] along [010], in 91.8 Å² and 240 atoms; the film is strained by +1.0% and −2.0% in the plane and +0.9% along its normal", "values": {"valence_offset_eV": -4.2, "conduction_offset_eV": -1.62, "work_of_separation_J_per_m2": 0.61, "shortest_distance_across_A": 1.94, "interface_dipole_eV": -2.08, "alignment": "staggered (type II), with the lower conduction edge in BaNb₂O₆ and the higher valence edge in Ga₂AsP"}, "standard_errors": {"valence_offset_eV": 0.2, "conduction_offset_eV": 0.2, "interface_dipole_eV": 0.2}, "definitions": {"valence_offset_eV": "The film's valence edge less the substrate's.", "conduction_offset_eV": "The film's conduction edge less the substrate's.", "work_of_separation_J_per_m2": "The energy to part the interface into two relaxed slabs, with the film still strained.", "shortest_distance_across_A": "The shortest distance between an atom of the substrate and one of the film.", "interface_dipole_eV": "How far joining raises the film's levels against the substrate's, from where a common vacuum level puts them.", "standard_errors": "Rough allowances for tied endings, a field in a slab, charge in r²SCAN's bands or a semimetal's gap on the k-mesh. They aren't statistical, and leave out the method's own error."}, "search": ["the learned potential PET-MAD, with D3's dispersion, relaxed 32 placings of 2 pairs of endings, and has a work of separation of 0.75 J/m² for this one", "Ga₂AsP(001) is made neutral by a partly filled outer plane, and ends, before relaxing and in 2 cells of its face, in Ga, P₂ at 1.3 Å, Ga₂ at 2.7 Å", "BaNb₂O₆ ends, before relaxing and in one cell of its face, in BaO₃, Ba at 0.6 Å, Nb₂O₅ at 1.5 Å, Nb₂ at 1.9 Å (the cut goes through a plane of Ba₂O₆, and leaves it partly filled, with BaO₃)", "Ga₂AsP's indices are on its ordered cell's axes, and its (001) is the (100) face of its parent zincblende", "BaNb₂O₆ is chiral, and the search may have laid it in either hand"], "other_endings": ["in the same DFT with Ga₂AsP ending in Ga, As₂ at 1.4 Å, Ga₂ at 2.9 Å, which ranks 0.03 J/m² behind: valence offset −4.23 eV, conduction offset −1.65 eV, dipole −1.96 eV and work of separation 0.58 J/m², with a bare ionisation energy of 4.93 eV for Ga₂AsP and O–Ga nearest across (its joined cell's furthest atom, of O, moved 1.37 Å; less sure, for charge in r²SCAN's own bands and a rearranged joined cell)"], "bonding": "shortest distance across 1.94 Å (O–Ga, the film's atom first); contacts within 1.17 times their covalent radii and 0.7 Å of both atoms' shortest: O–Ga 3.3 per nm² at 1.94–1.96 Å, Ba–P 3.3 per nm² at 2.96–3.52 Å", "structure": {"cell_A": [[0.0, 7.824, 0.0], [-11.737, -3.912, 0.0], [0.0, 0.0, 57.6]], "symbols": "Ga As As Ga Ga P P Ga Ga As As Ga Ga P P Ga Ga As As Ga Ga P P Ga Ga As As Ga Ga P P Ga Ga As As Ga Ga P P Ga Ga As As Ga Ga P P Ga Ga As As Ga Ga P P Ga Ga As As Ga Ga P P Ga Ga As As Ga Ga P P Ga Ga As As Ga Ga P P Ga Ga As As Ga Ga P P Ga Ga As As Ga Ga P P Ga O Ba O O Ba O Nb O O Nb O O Nb Nb O O O O O O O O Nb Nb O O Nb O O Nb O Ba O O Ba O O Ba O O Ba O Nb O O Nb O O Nb Nb O O O O O O O O Nb Nb O O Nb O O Nb O Ba O O Ba O O Ba O O Ba O Nb O O Nb O O Nb Nb O O O O O O O O Nb Nb O O Nb O O Nb O Ba O O Ba O O Ba O O Ba O Nb O O Nb O O Nb Nb O O O O O O O O Nb Nb O O Nb O O Nb O Ba O O Ba O", "substrate_atoms": 96, "positions_from_the_learned_potential_A": [[-9.78, 3.92, 7.07], [-8.15, 0.0, 7.19], [-7.5, 3.92, 7.19], [-7.82, -1.95, 8.72], [-7.83, 1.96, 8.72], [-5.87, 1.95, 10.09], [-5.87, -1.95, 10.09], [-5.87, 3.91, 11.42], [-9.78, 3.91, 11.42], [-7.82, 0.0, 12.86], [-7.82, 3.91, 12.86], [-7.82, -1.96, 14.3], [-7.82, 1.96, 14.3], [-5.87, 1.96, 15.64], [-5.87, -1.96, 15.64], [-5.87, 3.91, 16.99], [-9.78, 3.91, 16.99], [-7.82, 0.0, 18.42], [-7.82, 3.91, 18.42], [-7.82, -1.96, 19.86], [-7.82, 1.96, 19.86], [-5.87, 1.96, 21.2], [-5.87, -1.96, 21.2], [-5.87, 3.92, 22.6], [-9.74, 3.9, 22.56], [-7.85, 0.07, 23.97], [-7.83, 3.95, 24.03], [-7.86, -1.85, 25.43], [-7.84, 1.98, 25.52], [-5.85, 1.81, 26.88], [-5.89, -1.63, 26.73], [-5.9, 4.03, 27.33], [-1.96, 3.92, 7.07], [-0.32, 0.0, 7.19], [-11.42, 0.01, 7.19], [-11.74, 1.96, 8.72], [-0.0, 1.96, 8.72], [-9.78, -1.96, 10.09], [-9.78, 1.96, 10.09], [-9.78, 0.0, 11.42], [-1.96, 3.91, 11.42], [0.0, 0.0, 12.86], [0.0, 3.91, 12.86], [0.0, 5.87, 14.3], [0.0, 1.96, 14.3], [-9.78, -1.96, 15.64], [-9.78, 1.96, 15.64], [-9.78, 0.0, 16.99], [-1.96, 3.91, 16.99], [0.0, 0.0, 18.42], [0.0, 3.91, 18.42], [0.0, 5.87, 19.86], [0.0, 1.96, 19.86], [-9.78, -1.96, 21.2], [-9.78, 1.96, 21.2], [-9.78, 0.01, 22.55], [-1.97, 3.91, 22.58], [-11.7, 3.86, 23.95], [-11.73, -0.03, 23.97], [-0.0, 5.83, 25.44], [-11.65, -2.02, 25.39], [-9.76, -2.03, 26.9], [-9.82, 2.25, 26.85], [-10.29, 0.13, 27.47], [-5.87, 0.0, 7.07], [-4.23, 3.92, 7.19], [-3.59, 0.01, 7.19], [-3.91, 1.96, 8.72], [-3.91, 5.87, 8.72], [-1.96, 5.86, 10.09], [-1.95, 1.96, 10.09], [-1.96, -0.0, 11.42], [-5.87, 0.0, 11.42], [-3.91, 3.91, 12.86], [-3.91, -0.0, 12.86], [-3.91, 1.96, 14.3], [-3.91, 5.87, 14.3], [-1.96, 5.87, 15.64], [-1.96, 1.96, 15.64], [-1.96, -0.0, 16.99], [-5.87, 0.0, 16.99], [-3.91, 3.91, 18.42], [-3.91, -0.0, 18.42], [-3.91, 1.96, 19.86], [-3.91, 5.87, 19.86], [-1.96, 5.87, 21.2], [-1.96, 1.96, 21.2], [-1.94, 0.01, 22.55], [-5.89, -0.01, 22.55], [-3.91, 3.91, 24.02], [-3.91, -0.03, 23.93], [-3.99, 1.88, 25.39], [-3.87, 5.91, 25.47], [-1.94, 5.55, 26.87], [-1.93, 1.88, 26.57], [-1.47, -0.16, 27.53], [-4.76, 4.05, 50.53], [-8.57, -1.53, 50.11], [-10.38, -3.34, 50.25], [-10.53, 0.24, 50.34], [-2.78, 2.48, 49.58], [-5.72, -1.38, 49.37], [-11.04, -3.62, 48.62], [-7.49, 0.59, 48.78], [-11.37, 2.34, 48.62], [-11.12, 0.36, 48.68], [-10.73, -1.5, 48.3], [-7.39, 4.19, 48.91], [-5.51, 0.38, 48.42], [-5.46, 4.57, 48.98], [-3.75, 4.6, 48.03], [-3.65, 0.02, 48.1], [-5.21, 2.16, 48.77], [-1.11, 0.8, 48.17], [-1.22, 3.97, 48.25], [-8.23, -1.51, 47.28], [-9.88, 4.06, 47.08], [-9.99, 0.72, 47.02], [-8.12, 0.34, 46.98], [-7.83, 4.19, 46.96], [-6.0, 0.24, 46.65], [-2.84, 2.33, 46.71], [-2.39, 4.54, 46.69], [-1.84, 6.28, 46.64], [-5.99, 4.54, 46.77], [-2.39, 0.53, 46.67], [-7.72, 2.36, 46.56], [-10.67, -1.6, 45.54], [-3.58, 4.56, 45.14], [-3.58, 0.18, 45.14], [-5.25, 2.41, 45.06], [-8.1, -0.03, 45.07], [-8.07, 4.77, 45.07], [-11.08, 2.35, 45.07], [-1.08, 4.05, 45.17], [-1.07, 0.64, 45.13], [-5.51, -1.56, 44.56], [-8.57, 2.35, 43.67], [-2.22, 4.45, 43.57], [-10.31, -3.28, 43.54], [-2.74, 2.35, 43.57], [-2.31, 0.56, 43.55], [-1.77, 6.25, 43.56], [-10.33, 0.13, 43.51], [-8.33, 4.13, 43.27], [-8.32, 0.24, 43.2], [-6.42, 0.7, 42.95], [-6.41, 4.0, 42.94], [-8.09, -1.55, 42.83], [-3.79, 4.75, 42.48], [-3.79, -0.1, 42.46], [-11.22, 2.36, 42.07], [-1.15, 4.02, 41.97], [-1.15, 0.69, 41.96], [-10.97, 4.16, 41.73], [-10.95, 0.22, 41.64], [-8.97, 4.07, 41.4], [-5.77, -1.58, 41.36], [-5.26, 0.59, 41.36], [-4.78, 2.35, 41.35], [-8.99, 0.66, 41.37], [-5.33, 4.47, 41.33], [-10.75, -1.56, 41.24], [-2.04, 6.25, 40.35], [-6.55, 0.63, 39.88], [-6.57, 4.04, 39.85], [-8.24, -1.56, 39.83], [-11.17, 3.88, 39.8], [-11.18, 0.86, 39.8], [-2.37, 2.35, 39.77], [-4.05, 0.16, 39.76], [-4.07, 4.57, 39.74], [-8.58, 2.35, 39.26], [-11.64, -1.56, 38.36], [-5.28, 0.53, 38.27], [-1.64, 4.54, 38.23], [-5.81, -1.57, 38.27], [-5.37, 4.47, 38.24], [-4.84, 2.33, 38.26], [-1.66, 0.13, 38.21], [-11.39, 0.21, 37.96], [-11.39, -3.67, 37.89], [-9.48, 4.61, 37.64], [-9.47, 0.09, 37.63], [-11.16, 2.36, 37.52], [-6.85, 0.84, 37.17], [-6.85, 3.82, 37.16], [-2.55, 2.36, 36.76], [-4.22, 0.11, 36.66], [-4.21, 4.61, 36.66], [-2.3, 4.16, 36.42], [-2.28, 0.22, 36.33], [-0.3, 4.07, 36.09], [-8.84, 2.34, 36.05], [-8.32, 4.5, 36.06], [-7.84, -1.56, 36.05], [-0.32, 0.66, 36.07], [-8.4, 0.56, 36.03], [-2.08, 6.26, 35.93], [-5.11, 2.34, 35.04], [-9.6, 4.57, 34.5], [-9.57, 0.15, 34.44], [-11.28, 2.34, 34.61], [-2.43, 3.89, 34.5], [-2.5, 0.87, 34.48], [-5.37, -1.61, 34.63], [-7.09, 4.07, 34.46], [-7.06, 0.64, 34.42], [-11.67, -1.53, 34.06], [-2.78, 6.25, 33.06], [-8.29, 4.44, 32.94], [-4.65, 0.47, 32.96], [-8.87, 2.35, 32.94], [-8.29, 0.61, 32.92], [-7.9, -1.58, 32.88], [-4.62, 4.12, 32.88], [-2.53, 0.2, 32.67], [-2.71, 4.17, 32.62], [-0.71, 4.55, 32.28], [-0.58, 0.07, 32.44], [-2.39, 2.35, 32.3], [-9.56, 4.61, 31.29], [-9.57, -0.06, 31.48], [-5.45, -1.44, 30.85], [-6.93, 3.99, 31.68], [-7.02, 0.72, 31.44], [-5.13, 0.37, 31.18], [-5.21, 4.11, 30.84], [-3.16, 0.21, 30.85], [-11.72, -1.65, 30.95], [-11.21, 0.5, 30.83], [-10.96, 2.33, 30.69], [-3.31, 4.54, 30.74], [-11.36, -3.5, 30.79], [-4.89, 2.25, 30.52], [-7.91, -1.66, 29.85], [-11.43, 0.11, 29.0], [-0.58, 0.26, 29.16], [-2.24, 2.53, 29.5], [-6.05, 4.31, 29.18]], "relaxed_positions_A": [[-9.78, 3.92, 7.07], [-8.15, 0.0, 7.19], [-7.5, 3.92, 7.19], [-7.82, -1.95, 8.72], [-7.83, 1.96, 8.72], [-5.87, 1.95, 10.09], [-5.87, -1.95, 10.09], [-5.87, 3.91, 11.42], [-9.78, 3.91, 11.42], [-7.82, 0.0, 12.86], [-7.82, 3.91, 12.86], [-7.82, -1.96, 14.3], [-7.82, 1.96, 14.3], [-5.87, 1.96, 15.64], [-5.87, -1.96, 15.64], [-5.87, 3.91, 16.99], [-9.78, 3.91, 16.99], [-7.82, 0.0, 18.42], [-7.82, 3.91, 18.42], [-7.82, -1.96, 19.86], [-7.82, 1.96, 19.86], [-5.87, 1.96, 21.2], [-5.87, -1.96, 21.2], [-5.88, 3.92, 22.57], [-9.74, 3.9, 22.55], [-7.85, 0.06, 23.99], [-7.83, 3.94, 24.04], [-7.86, -1.87, 25.44], [-7.87, 1.97, 25.51], [-5.88, 1.75, 26.93], [-5.88, -1.65, 26.78], [-5.91, 3.98, 27.29], [-1.96, 3.92, 7.07], [-0.32, 0.0, 7.19], [-11.42, 0.01, 7.19], [-11.74, 1.96, 8.72], [-0.0, 1.96, 8.72], [-9.78, -1.96, 10.09], [-9.78, 1.96, 10.09], [-9.78, 0.0, 11.42], [-1.96, 3.91, 11.42], [0.0, 0.0, 12.86], [0.0, 3.91, 12.86], [0.0, 5.87, 14.3], [0.0, 1.96, 14.3], [-9.78, -1.96, 15.64], [-9.78, 1.96, 15.64], [-9.78, 0.0, 16.99], [-1.96, 3.91, 16.99], [0.0, 0.0, 18.42], [0.0, 3.91, 18.42], [0.0, 5.87, 19.86], [0.0, 1.96, 19.86], [-9.78, -1.96, 21.2], [-9.78, 1.96, 21.2], [-9.78, 0.01, 22.54], [-1.98, 3.91, 22.57], [-11.71, 3.85, 23.96], [-11.73, -0.02, 23.98], [-0.02, 5.83, 25.46], [-11.66, -2.02, 25.38], [-9.79, -2.03, 26.93], [-9.81, 2.27, 26.9], [-10.29, 0.15, 27.43], [-5.87, 0.0, 7.07], [-4.23, 3.92, 7.19], [-3.59, 0.01, 7.19], [-3.91, 1.96, 8.72], [-3.91, 5.87, 8.72], [-1.96, 5.86, 10.09], [-1.95, 1.96, 10.09], [-1.96, 0.0, 11.42], [-5.87, 0.0, 11.42], [-3.91, 3.91, 12.86], [-3.91, 0.0, 12.86], [-3.91, 1.96, 14.3], [-3.91, 5.87, 14.3], [-1.96, 5.87, 15.64], [-1.96, 1.96, 15.64], [-1.96, 0.0, 16.99], [-5.87, 0.0, 16.99], [-3.91, 3.91, 18.42], [-3.91, 0.0, 18.42], [-3.91, 1.96, 19.86], [-3.91, 5.87, 19.86], [-1.96, 5.87, 21.2], [-1.96, 1.96, 21.2], [-1.95, 0.0, 22.54], [-5.89, -0.01, 22.54], [-3.93, 3.9, 24.03], [-3.92, -0.05, 23.94], [-4.01, 1.86, 25.39], [-3.87, 5.89, 25.47], [-1.96, 5.53, 26.91], [-1.95, 1.87, 26.57], [-1.52, -0.17, 27.51], [-4.74, 4.07, 50.48], [-8.55, -1.51, 50.07], [-10.36, -3.32, 50.21], [-10.52, 0.26, 50.3], [-2.76, 2.5, 49.54], [-5.7, -1.35, 49.33], [-11.02, -3.6, 48.58], [-7.47, 0.62, 48.74], [-11.35, 2.36, 48.58], [-11.1, 0.39, 48.64], [-10.71, -1.47, 48.26], [-7.37, 4.22, 48.87], [-5.49, 0.41, 48.38], [-5.44, 4.59, 48.94], [-3.73, 4.62, 47.99], [-3.63, 0.05, 48.06], [-5.19, 2.18, 48.73], [-1.09, 0.82, 48.13], [-1.2, 3.99, 48.21], [-8.21, -1.49, 47.24], [-9.86, 4.09, 47.04], [-9.98, 0.74, 46.98], [-8.11, 0.36, 46.94], [-7.81, 4.21, 46.92], [-5.98, 0.26, 46.61], [-2.82, 2.35, 46.67], [-2.37, 4.56, 46.65], [-1.82, 6.3, 46.6], [-5.97, 4.56, 46.73], [-2.37, 0.55, 46.63], [-7.7, 2.38, 46.52], [-10.65, -1.58, 45.5], [-3.56, 4.58, 45.09], [-3.56, 0.2, 45.1], [-5.23, 2.43, 45.02], [-8.08, -0.01, 45.03], [-8.05, 4.79, 45.03], [-11.06, 2.37, 45.03], [-1.06, 4.08, 45.13], [-1.05, 0.67, 45.09], [-5.49, -1.54, 44.52], [-8.55, 2.37, 43.63], [-2.2, 4.47, 43.53], [-10.29, -3.26, 43.5], [-2.72, 2.37, 43.53], [-2.29, 0.58, 43.51], [-1.75, 6.27, 43.52], [-10.31, 0.16, 43.47], [-8.31, 4.15, 43.23], [-8.3, 0.26, 43.16], [-6.4, 0.72, 42.91], [-6.39, 4.02, 42.9], [-8.08, -1.53, 42.79], [-3.77, 4.78, 42.44], [-3.77, -0.07, 42.42], [-11.21, 2.39, 42.03], [-1.13, 4.04, 41.93], [-1.13, 0.72, 41.92], [-10.95, 4.18, 41.69], [-10.94, 0.25, 41.6], [-8.95, 4.09, 41.36], [-5.75, -1.55, 41.32], [-5.24, 0.61, 41.32], [-4.76, 2.38, 41.31], [-8.97, 0.68, 41.33], [-5.31, 4.49, 41.29], [-10.73, -1.54, 41.2], [-2.02, 6.28, 40.31], [-6.54, 0.65, 39.84], [-6.55, 4.06, 39.81], [-8.22, -1.54, 39.79], [-11.15, 3.91, 39.76], [-11.16, 0.88, 39.76], [-2.35, 2.37, 39.73], [-4.03, 0.18, 39.72], [-4.05, 4.59, 39.7], [-8.56, 2.37, 39.22], [-11.62, -1.54, 38.32], [-5.26, 0.56, 38.23], [-1.62, 4.57, 38.19], [-5.79, -1.54, 38.23], [-5.35, 4.49, 38.2], [-4.82, 2.36, 38.22], [-1.64, 0.16, 38.17], [-11.37, 0.24, 37.92], [-11.37, -3.65, 37.85], [-9.46, 4.63, 37.6], [-9.45, 0.11, 37.59], [-11.14, 2.39, 37.48], [-6.83, 0.86, 37.13], [-6.83, 3.84, 37.12], [-2.53, 2.39, 36.72], [-4.2, 0.13, 36.62], [-4.19, 4.63, 36.62], [-2.28, 4.18, 36.38], [-2.26, 0.25, 36.29], [-0.28, 4.09, 36.05], [-8.82, 2.36, 36.01], [-8.31, 4.52, 36.02], [-7.82, -1.54, 36.01], [-0.3, 0.68, 36.03], [-8.38, 0.58, 35.99], [-2.06, 6.29, 35.89], [-5.09, 2.36, 35.0], [-9.59, 4.6, 34.48], [-9.56, 0.18, 34.44], [-11.27, 2.36, 34.51], [-2.39, 3.92, 34.48], [-2.49, 0.89, 34.46], [-5.4, -1.6, 34.51], [-7.08, 4.09, 34.47], [-7.04, 0.68, 34.41], [-11.68, -1.51, 33.97], [-2.78, 6.27, 33.04], [-8.29, 4.48, 32.89], [-4.64, 0.5, 32.91], [-8.86, 2.37, 32.94], [-8.27, 0.64, 32.88], [-7.84, -1.54, 32.89], [-4.6, 4.13, 32.89], [-2.53, 0.23, 32.63], [-2.72, 4.2, 32.57], [-0.72, 4.58, 32.24], [-0.6, 0.1, 32.41], [-2.39, 2.37, 32.28], [-9.52, 4.67, 31.32], [-9.55, -0.04, 31.49], [-5.46, -1.43, 30.83], [-6.91, 3.97, 31.71], [-6.99, 0.76, 31.45], [-5.11, 0.38, 31.11], [-5.24, 4.12, 30.79], [-3.14, 0.22, 30.81], [-11.68, -1.63, 30.95], [-11.18, 0.56, 30.8], [-10.89, 2.38, 30.73], [-3.32, 4.56, 30.71], [-11.35, -3.46, 30.74], [-4.86, 2.27, 30.48], [-7.89, -1.57, 29.67], [-11.44, 0.16, 29.01], [-0.58, 0.28, 29.17], [-2.18, 2.6, 29.43], [-6.12, 4.3, 29.19]], "largest_force_eV_per_A": 0.06}, "notes_on_the_results": {"warnings": ["Ga₂AsP's bare levels, and so the dipole, are those of its partly filled plane, and may be far from a real surface's. So may the line-up, where the crystals hardly bond.", "BaNb₂O₆'s bare levels, and so the dipole, are those of its partly filled plane, and may be far from a real surface's. So may the line-up, where the crystals hardly bond.", "In r²SCAN's narrower gaps the two crystals' bands overlap, so charge that passes between them may make the offsets too small.", "The joined cell has rearranged, moving an atom of O in BaNb₂O₆ by 1.3 Å, and another search could end elsewhere."]}, "run_times": ["structure search with the learned potential PET-MAD and D3 (240 atoms): 428 s on 16 vCPUs (Intel Xeon).", "r²SCAN+rVV10 potentials and edges of a bulk crystal in our DFT code, 2 runs (4 to 36 atoms): 7 to 14 s each on 16 vCPUs (AMD EPYC, Intel Xeon).", "HSE06 band edges of a bulk crystal in our DFT code (4 atoms): 6 s on 16 vCPUs (AMD EPYC).", "HSE06 band edges of a bulk crystal in our DFT code (36 atoms): 18 s on 60 vCPUs (AMD EPYC).", "r²SCAN+rVV10 relaxation of a slab in our DFT code, 5 runs (96 to 240 atoms): 107 to 1,282 s each on 16 vCPUs (Intel Xeon).", "r²SCAN+rVV10 single point of a slab in our DFT code, 5 runs (96 to 240 atoms): 96 to 726 s each on 16 vCPUs (AMD EPYC, Intel Xeon)."]}